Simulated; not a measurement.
{"material": "P-43n Ag₃PO₄(100) on I4mm Pb₂ZrTiO₆(110) [perovskite (100)]", "family": "junctions of semiconductors and insulators", "design": {"substrate": "Pb2ZrTiO6", "film": "Ag3PO4", "fit": 1}, "method": "One abrupt interface between two stoichiometric slabs in vacuum, at 0 K, with the film strained to the substrate. The bulk runs that line the slabs up are on that build too, but HSE06's edges are from an earlier one, and keep the places that they have there against the middle of r²SCAN+rVV10's gap. Indices are on the axes of each space group's standard setting. Each crystal was relaxed beforehand in r²SCAN+rVV10 in VASP. The learned potential PET-MAD ranked its faces and endings, and with D3 chose the arrangement, and but for magnetic metals and some other magnets set the film's thinning and inner displacements and each slab's far face, which DFT at first holds as they are. On earlier builds of our DFT code (PAW, 480 eV, dipole correction), r²SCAN+rVV10 first relaxed up to 6 Å on each side of the interface, and the same atoms of each slab alone, for up to three pairs of endings. The reported pair is the one that then had the highest work of separation less the cost of its two cuts, which is the potential's less what the bare slabs gain in DFT. Our DFT code's own optimiser moved every atom of the film, in the joined cell and alone, and the substrate's outer layers in the joined cell. The bare substrate stayed as it was. Band edges are those of the unstrained bulk crystals in HSE06, plus any spin–orbit shift, lined up by the atoms' potentials in each slab's middle, and followed to the interface along any field there. The spin–orbit shifts of Pb₂ZrTiO₆ are HSE06's own, on that build. They're how far the whole zone's edges move, against the mean potential, when the coupling is turned on. The spin–orbit shifts of Ag₃PO₄ are from r²SCAN in VASP.", "check_against_measurements": {"summary": "The valence offsets were compared with published measurements on 103 pairs, whatever face was measured, and the conduction offsets on 40, many of them derived from measured gaps. They were 0.91 and 0.93 eV off (root mean square). Half of the valence offsets were within 0.38 eV, but 19 missed by over 1 eV, and the worst by 3.9 eV. Sorted afterwards, those with a face that is said to be made neutral by a partly filled plane, or with a warning of a field, did no better than predicting no change, and those with a gap of over 6 eV were about 1.2 eV off. The work and the dipole are unchecked. About a fifth of the library was added after this comparison: most of its magnets, ordered alloys and semimetals, every crystal of over 24 atoms, and those with Pr, Nd or a noble gas.", "properties": {"valence offset": {"bar": "missed, with a mean error in a change of 0.92 eV, against a bar of 0.35 and 1.76 for predicting no change", "least_change_taken_as_resolved": "0.95 eV"}, "conduction offset": {"bar": "missed, with a mean error in a change of 0.70 eV, against a bar of 0.35 and 1.42 for predicting no change", "least_change_taken_as_resolved": "0.95 eV"}}}, "known_limit": "Our DFT code often warns that a k-mesh, which is shifted off Γ, lacks the crystal's symmetry. For 107 bulk crystals with that warning, the HSE06 gaps were within 0.1 eV of VASP's. Its effect on the slabs is untested.", "warnings": ["Pb₂ZrTiO₆ is a small ordered cell, which stands for a crystal whose mixed atoms are usually disordered. Its gap and band edges may differ from a random one's by a few tenths of an eV.", "Nothing tests how far the two crystals would react in time, or whether this interface could be grown. Other faces, endings or oxygen contents can give very different values."], "caution": "Some of these results are doubtful; see the notes after them.", "substrate": {"formula": "Pb2ZrTiO6", "space_group": "I4mm", "lattice_lengths_A": [5.683, 5.683, 8.287], "face": "(110)", "cells_in_the_ending": 1, "outer_planes_before_relaxing": "ZrTiO₄, Pb₂O₂ at 2.0 Å", "on_the_relaxed_bare_face": "each element's outermost atom lies at a depth of 0.0 Å for O, 0.3 Å for Zr, 0.3 Å for Ti and 1.6 Å for Pb", "hse06_gap_eV": 3.11, "r2scan_rvv10_gap_without_spin_orbit_coupling_eV": 2.58, "spin_orbit_coupling_included": true, "bare_ionisation_energy_eV": 6.18, "bare_electron_affinity_eV": 3.07}, "film": {"formula": "Ag3PO4", "space_group": "P-43n", "lattice_lengths_A": [5.982, 5.982, 5.982], "face": "(100)", "cells_in_the_ending": 2, "outer_planes_before_relaxing": "Ag, O₄ at 0.6 Å, Ag₄P₂ at 1.5 Å, O₄ at 2.4 Å", "on_the_relaxed_bare_face": "each element's outermost atom lies at a depth of 0.0 Å for O, 0.0 Å for Ag and 1.0 Å for P", "note": "The lattice lengths are the unstrained crystal's, and the bare levels the strained film's.", "hse06_gap_eV": 1.77, "r2scan_rvv10_gap_without_spin_orbit_coupling_eV": 0.56, "spin_orbit_coupling_included": true, "bare_ionisation_energy_eV": 6.83, "bare_electron_affinity_eV": 5.06}, "fit": "2 cells of Ag₃PO₄(100) on 2 of Pb₂ZrTiO₆(110), with [011] along [1-10], in 66.6 Å² and 228 atoms; the film is strained by −2.0% and −5.0% in the plane, and started at +5.1% along its normal", "values": {"valence_offset_eV": -0.28, "conduction_offset_eV": -1.62, "work_of_separation_J_per_m2": 1.48, "shortest_distance_across_A": 2.07, "interface_dipole_eV": 0.37, "alignment": "staggered (type II), with the lower conduction edge in Ag₃PO₄ and the higher valence edge in Pb₂ZrTiO₆"}, "standard_errors": {}, "definitions": {"valence_offset_eV": "The film's valence edge less the substrate's.", "conduction_offset_eV": "The film's conduction edge less the substrate's.", "work_of_separation_J_per_m2": "The energy to part the interface into two relaxed slabs, with the film still strained.", "shortest_distance_across_A": "The shortest distance between an atom of the substrate and one of the film.", "interface_dipole_eV": "How far joining raises the film's levels against the substrate's, from where a common vacuum level puts them."}, "search": ["the learned potential PET-MAD, with D3's dispersion, relaxed 32 placings of 2 pairs of endings, and has a work of separation of 1.46 J/m² for this one", "Pb₂ZrTiO₆ ends, before relaxing and in one cell of its face, in ZrTiO₄, Pb₂O₂ at 2.0 Å", "Ag₃PO₄(100) is made neutral by a partly filled outer plane, and ends, before relaxing and in 2 cells of its face, in Ag, O₄ at 0.6 Å, Ag₄P₂ at 1.5 Å, O₄ at 2.4 Å", "Pb₂ZrTiO₆'s indices are on its ordered cell's axes, and its (110) is the (100) face of its parent perovskite"], "other_endings": ["ranked 0.87 J/m² behind, while the films were nearly rigid, was the pair with Pb₂ZrTiO₆ ending in Pb₂O₂, ZrTiO₄ at 2.1 Å", "only the first pair of endings had its film freed, so the others' values aren't given"], "bonding": "shortest distance across 2.07 Å (O–Ti, the film's atom first); contacts within 1.17 times their covalent radii and 0.7 Å of both atoms' shortest: O–Ti 3.0 per nm² at 2.07–2.14 Å, Ag–O 6.0 per nm² at 2.11–2.32 Å, O–Zr 3.0 per nm² at 2.19–2.22 Å", "structure": {"cell_A": [[5.595, 5.769, 0.0], [-5.949, 5.769, 0.0], [0.0, 0.0, 57.6]], "symbols": "O Pb Pb O Zr Ti O O O O O Pb Pb O Zr Ti O O O O O Pb Pb O Zr Ti O O O O O Pb Pb O Zr Ti O O O O O Pb Pb O Zr Ti O O O O O Pb Pb O Zr Ti O O O O O Pb Pb O Zr Ti O O O O O Pb Pb O Zr Ti O O O O O Pb Pb O Zr Ti O O O O O Pb Pb O Zr Ti O O O O Ag O O O O Ag Ag P Ag Ag P O O O O Ag Ag O O O O Ag Ag P Ag Ag P O O O O Ag Ag O O O O Ag Ag P Ag Ag P O O O O Ag Ag O O O O Ag Ag P Ag Ag P O O O O Ag Ag O O O O Ag Ag P Ag Ag P O O O O Ag Ag O O O O Ag Ag P Ag Ag P O O O O Ag Ag O O O O Ag Ag P Ag Ag P O O O O Ag Ag O O O O Ag Ag P Ag Ag P O O O O Ag", "substrate_atoms": 100, "positions_from_the_learned_potential_A": [[-1.15, 7.34, 6.79], [-1.85, 9.63, 6.89], [1.3, 1.43, 6.82], [1.72, 3.7, 6.92], [-1.45, 6.9, 8.78], [1.47, 4.09, 8.74], [-2.51, 8.63, 8.84], [-0.03, 5.16, 8.68], [2.81, 5.53, 8.71], [0.63, 2.26, 8.88], [1.74, 3.91, 10.75], [-4.52, 7.1, 10.9], [-1.76, 9.86, 10.84], [-1.23, 6.88, 10.87], [1.51, 4.14, 12.83], [-1.45, 7.01, 12.83], [0.11, 5.5, 12.83], [-2.77, 8.28, 12.83], [0.28, 2.45, 12.83], [3.16, 5.42, 12.83], [-1.26, 6.82, 14.78], [-1.7, 10.05, 14.84], [-4.5, 7.16, 14.84], [1.72, 3.93, 14.9], [-1.47, 7.02, 16.85], [1.52, 4.12, 16.85], [-2.87, 8.38, 16.85], [0.2, 5.4, 16.85], [3.07, 5.33, 16.85], [0.36, 2.53, 16.85], [1.72, 3.93, 18.8], [-4.5, 7.16, 18.86], [-1.7, 10.05, 18.86], [-1.26, 6.82, 18.92], [1.54, 4.13, 20.86], [-1.47, 7.05, 20.86], [0.08, 5.45, 20.96], [-2.78, 8.29, 20.76], [0.29, 2.44, 20.79], [3.15, 5.46, 20.87], [-1.51, 6.87, 22.81], [-1.67, 9.88, 23.03], [-4.52, 7.06, 22.74], [1.7, 3.77, 22.91], [-1.41, 6.96, 24.85], [1.46, 4.19, 24.76], [-2.77, 8.44, 25.07], [0.18, 5.43, 24.43], [3.01, 5.38, 24.59], [0.31, 2.65, 25.06], [-0.97, 1.57, 6.79], [-1.67, 3.86, 6.89], [1.12, 7.2, 6.82], [1.54, 9.47, 6.92], [4.32, 6.9, 8.78], [1.3, 9.86, 8.74], [-2.34, 2.86, 8.84], [-0.2, 10.93, 8.68], [-2.96, 5.53, 8.71], [0.45, 8.03, 8.88], [-4.03, 3.91, 10.75], [1.26, 7.1, 10.9], [-1.59, 4.1, 10.84], [-1.05, 1.11, 10.87], [1.33, 9.91, 12.83], [4.32, 7.01, 12.83], [-0.07, 11.27, 12.83], [3.0, 8.28, 12.83], [0.1, 8.22, 12.83], [-2.62, 5.42, 12.83], [4.51, 6.82, 14.78], [-1.53, 4.28, 14.84], [1.27, 7.16, 14.84], [1.54, 9.7, 14.9], [4.31, 7.02, 16.85], [1.34, 9.89, 16.85], [2.9, 8.38, 16.85], [0.03, 11.17, 16.85], [-2.7, 5.33, 16.85], [0.18, 8.3, 16.85], [1.54, 9.7, 18.8], [1.27, 7.16, 18.86], [-1.53, 4.28, 18.86], [4.51, 6.82, 18.92], [1.33, 9.87, 20.87], [4.29, 7.02, 20.89], [-5.64, 5.51, 20.99], [-2.58, 2.54, 20.76], [0.08, 8.22, 20.84], [-2.62, 5.41, 20.79], [-1.13, 1.33, 22.86], [-1.4, 4.31, 22.71], [1.46, 7.13, 23.07], [-3.88, 3.9, 22.91], [4.39, 6.91, 24.91], [1.27, 9.95, 24.74], [2.8, 8.16, 25.23], [0.0, 11.19, 24.43], [-2.77, 5.34, 24.94], [0.11, 8.39, 24.6], [3.24, 5.09, 50.81], [-1.82, 8.95, 50.78], [-3.56, 7.05, 50.71], [-1.55, 3.21, 50.55], [2.38, 7.02, 50.8], [0.41, 3.62, 49.66], [0.5, 0.8, 49.76], [-2.66, 7.97, 49.89], [0.17, 9.42, 49.74], [0.39, 6.56, 49.82], [3.2, 7.94, 49.83], [2.43, 3.06, 48.91], [-1.64, 7.14, 49.04], [2.15, 8.64, 48.89], [4.1, 7.01, 48.94], [3.16, 5.12, 47.66], [-2.68, 5.07, 48.82], [-0.71, 10.05, 47.57], [-4.45, 5.99, 47.42], [-0.81, 4.18, 47.43], [1.06, 5.87, 47.59], [2.14, 2.33, 46.64], [-0.97, 8.01, 46.7], [0.15, 5.07, 46.61], [1.99, 7.92, 46.65], [-0.77, 2.14, 46.59], [0.22, 10.86, 46.6], [1.04, 4.2, 45.69], [-0.65, 6.07, 45.74], [1.0, 9.85, 45.73], [5.25, 5.95, 45.69], [3.12, 5.15, 44.75], [-2.66, 5.15, 44.75], [-1.87, 8.93, 44.36], [-3.61, 7.14, 44.37], [-1.7, 3.16, 44.36], [2.16, 7.14, 44.37], [0.32, 3.75, 43.45], [0.33, 0.82, 43.46], [-2.74, 8.04, 43.45], [0.14, 9.52, 43.45], [0.15, 6.59, 43.46], [3.03, 8.04, 43.45], [2.28, 3.11, 42.55], [-1.82, 7.18, 42.55], [2.11, 8.88, 42.55], [3.95, 7.18, 42.55], [3.12, 5.15, 41.64], [-2.65, 5.15, 41.64], [-0.8, 10.01, 41.23], [-4.68, 6.06, 41.23], [-0.62, 4.24, 41.23], [1.09, 6.06, 41.23], [1.79, 2.3, 40.3], [-1.31, 8.0, 40.3], [0.23, 5.15, 40.32], [1.61, 8.07, 40.3], [-1.13, 2.23, 40.3], [0.05, 10.92, 40.32], [1.12, 4.27, 39.42], [-0.66, 6.03, 39.42], [0.94, 10.04, 39.42], [5.11, 6.03, 39.42], [3.12, 5.15, 38.46], [-2.66, 5.15, 38.46], [-1.87, 8.93, 38.08], [-3.61, 7.14, 38.08], [-1.7, 3.16, 38.08], [2.16, 7.14, 38.08], [0.32, 3.75, 37.16], [0.33, 0.82, 37.17], [-2.74, 8.04, 37.16], [0.14, 9.52, 37.16], [0.15, 6.59, 37.17], [3.03, 8.04, 37.16], [2.28, 3.11, 36.26], [-1.82, 7.18, 36.27], [2.11, 8.88, 36.26], [3.95, 7.18, 36.27], [3.12, 5.15, 35.35], [-2.65, 5.15, 35.35], [-0.8, 10.01, 34.95], [-4.68, 6.06, 34.95], [-0.62, 4.24, 34.95], [1.09, 6.06, 34.95], [1.79, 2.3, 34.01], [-1.31, 8.0, 34.01], [0.23, 5.15, 34.03], [1.61, 8.07, 34.01], [-1.13, 2.23, 34.01], [0.05, 10.92, 34.03], [1.12, 4.27, 33.13], [-0.66, 6.03, 33.13], [0.94, 10.04, 33.13], [5.11, 6.03, 33.13], [3.12, 5.15, 32.17], [-2.66, 5.15, 32.17], [-1.82, 8.88, 31.75], [-3.66, 7.17, 31.74], [-1.71, 3.09, 31.68], [2.02, 7.19, 31.72], [0.3, 3.38, 30.94], [0.38, 0.43, 30.81], [-2.78, 8.08, 30.84], [0.25, 9.15, 30.9], [0.01, 6.2, 30.85], [3.0, 7.92, 30.79], [2.26, 3.27, 30.04], [-1.94, 7.22, 29.87], [2.22, 8.79, 29.76], [3.89, 6.92, 30.02], [3.07, 4.95, 28.63], [-2.79, 5.15, 29.37], [-0.57, 10.33, 28.83], [-4.56, 6.37, 28.28], [-0.64, 4.55, 28.38], [1.07, 6.35, 28.72], [-3.81, 7.72, 26.77], [-1.32, 8.38, 27.88], [0.32, 5.54, 27.66], [2.16, 7.96, 27.43], [-0.45, 2.31, 28.38], [0.08, 11.08, 27.65], [1.33, 4.76, 26.79], [-0.56, 6.51, 26.82], [0.85, 10.09, 26.78], [4.92, 6.09, 26.88], [-1.57, 3.92, 26.34]], "relaxed_positions_A": [[-1.15, 7.34, 6.79], [-1.85, 9.63, 6.89], [1.3, 1.43, 6.82], [1.72, 3.7, 6.92], [-1.45, 6.9, 8.78], [1.47, 4.09, 8.74], [-2.51, 8.63, 8.84], [-0.03, 5.16, 8.68], [2.81, 5.53, 8.71], [0.63, 2.26, 8.88], [1.74, 3.91, 10.75], [-4.52, 7.1, 10.9], [-1.76, 9.86, 10.84], [-1.23, 6.88, 10.87], [1.51, 4.14, 12.83], [-1.45, 7.01, 12.83], [0.11, 5.5, 12.83], [-2.77, 8.28, 12.83], [0.28, 2.45, 12.83], [3.16, 5.42, 12.83], [-1.26, 6.82, 14.78], [-1.7, 10.05, 14.84], [-4.5, 7.16, 14.84], [1.72, 3.93, 14.9], [-1.47, 7.02, 16.85], [1.52, 4.12, 16.85], [-2.87, 8.38, 16.85], [0.2, 5.4, 16.85], [3.07, 5.33, 16.85], [0.36, 2.53, 16.85], [1.72, 3.93, 18.8], [-4.5, 7.16, 18.86], [-1.7, 10.05, 18.86], [-1.26, 6.82, 18.92], [1.54, 4.14, 20.86], [-1.47, 7.04, 20.86], [0.09, 5.47, 20.98], [-2.79, 8.29, 20.77], [0.28, 2.45, 20.8], [3.15, 5.45, 20.9], [-1.5, 6.88, 22.81], [-1.66, 9.93, 22.97], [-4.49, 7.07, 22.74], [1.69, 3.77, 22.92], [-1.42, 6.97, 24.84], [1.48, 4.19, 24.76], [-2.81, 8.43, 25.1], [0.18, 5.43, 24.44], [3.01, 5.38, 24.6], [0.3, 2.65, 25.07], [-0.97, 1.57, 6.79], [-1.67, 3.86, 6.89], [1.12, 7.2, 6.82], [1.54, 9.47, 6.92], [4.32, 6.9, 8.78], [1.3, 9.86, 8.74], [-2.34, 2.86, 8.84], [-0.2, 10.93, 8.68], [-2.96, 5.53, 8.71], [0.45, 8.03, 8.88], [-4.03, 3.91, 10.75], [1.26, 7.1, 10.9], [-1.59, 4.1, 10.84], [-1.05, 1.11, 10.87], [1.33, 9.91, 12.83], [4.32, 7.01, 12.83], [-0.07, 11.27, 12.83], [3.0, 8.28, 12.83], [0.1, 8.22, 12.83], [-2.62, 5.42, 12.83], [4.51, 6.82, 14.78], [-1.53, 4.28, 14.84], [1.27, 7.16, 14.84], [1.54, 9.7, 14.9], [4.31, 7.02, 16.85], [1.34, 9.89, 16.85], [2.9, 8.38, 16.85], [0.03, 11.17, 16.85], [-2.7, 5.33, 16.85], [0.18, 8.3, 16.85], [1.54, 9.7, 18.8], [1.27, 7.16, 18.86], [-1.53, 4.28, 18.86], [4.51, 6.82, 18.92], [1.34, 9.87, 20.86], [4.3, 7.03, 20.88], [-5.64, 5.51, 21.01], [-2.58, 2.53, 20.77], [0.07, 8.23, 20.86], [-2.63, 5.42, 20.8], [-1.13, 1.33, 22.86], [-1.41, 4.29, 22.73], [1.42, 7.11, 23.03], [-3.88, 3.89, 22.9], [4.4, 6.92, 24.9], [1.27, 9.94, 24.73], [2.81, 8.18, 25.21], [0.01, 11.2, 24.42], [-2.76, 5.34, 24.9], [0.1, 8.4, 24.6], [2.84, 5.52, 50.79], [-2.19, 9.4, 50.71], [-3.86, 7.44, 50.63], [-1.96, 3.74, 50.42], [2.05, 7.5, 50.79], [0.02, 4.11, 49.54], [0.18, 1.28, 49.73], [-2.99, 8.39, 49.81], [-0.18, 9.89, 49.64], [0.04, 7.04, 49.85], [2.84, 8.38, 49.76], [2.07, 3.46, 48.83], [-1.94, 7.6, 48.98], [1.77, 8.98, 48.79], [3.79, 7.44, 48.94], [2.79, 5.61, 47.74], [-3.0, 5.49, 48.72], [-1.1, 10.47, 47.5], [-4.8, 6.37, 47.42], [-1.27, 4.52, 47.26], [0.62, 6.14, 47.65], [1.84, 2.75, 46.64], [-1.3, 8.41, 46.65], [-0.23, 5.42, 46.56], [1.68, 8.2, 46.63], [-1.1, 2.47, 46.48], [-0.11, 11.23, 46.57], [0.69, 4.58, 45.64], [-0.95, 6.48, 45.68], [0.7, 10.19, 45.77], [5.01, 6.32, 45.57], [2.79, 5.38, 44.91], [-3.01, 5.46, 44.91], [-1.96, 9.41, 44.14], [-3.72, 7.66, 44.51], [-1.9, 3.57, 44.17], [2.0, 7.5, 44.47], [0.13, 3.68, 43.32], [0.4, 0.74, 43.44], [-2.87, 8.37, 43.43], [0.09, 9.46, 43.37], [0.0, 6.5, 43.52], [2.9, 8.24, 43.44], [2.11, 3.34, 42.45], [-2.02, 7.39, 42.62], [1.96, 8.89, 42.37], [3.86, 7.28, 42.73], [2.85, 5.5, 41.71], [-2.89, 5.37, 42.04], [-1.11, 10.2, 41.12], [-4.94, 6.23, 41.23], [-1.12, 4.29, 40.97], [0.63, 6.07, 41.34], [1.95, 2.48, 40.3], [-1.18, 8.18, 40.27], [-0.12, 5.24, 40.27], [1.77, 7.96, 40.26], [-1.01, 2.26, 40.19], [-0.09, 11.02, 40.29], [0.85, 4.44, 39.4], [-0.9, 6.23, 39.34], [0.86, 10.07, 39.56], [5.09, 6.12, 39.24], [2.92, 5.23, 38.87], [-2.97, 5.31, 38.51], [-1.87, 9.31, 37.8], [-3.61, 7.53, 38.17], [-1.84, 3.38, 37.91], [2.03, 7.31, 38.08], [0.19, 3.52, 37.08], [0.47, 0.57, 37.13], [-2.8, 8.29, 37.1], [0.17, 9.29, 37.05], [0.01, 6.35, 37.18], [2.97, 8.08, 37.11], [2.15, 3.27, 36.16], [-1.96, 7.33, 36.24], [2.07, 8.79, 36.05], [3.95, 7.14, 36.4], [2.99, 5.36, 35.29], [-2.7, 5.24, 35.68], [-1.0, 10.03, 34.78], [-4.81, 6.03, 34.95], [-0.94, 4.15, 34.65], [0.75, 5.97, 35.04], [2.01, 2.26, 34.01], [-1.11, 7.99, 33.93], [0.07, 5.09, 33.96], [1.87, 7.83, 33.93], [-0.92, 2.1, 33.92], [0.01, 10.87, 33.98], [1.1, 4.28, 33.16], [-0.69, 6.03, 32.97], [0.97, 9.94, 33.21], [5.22, 6.0, 32.94], [3.05, 5.23, 32.4], [-2.77, 5.16, 32.42], [-1.74, 9.05, 31.67], [-3.6, 7.35, 31.81], [-1.64, 3.17, 31.59], [2.06, 7.31, 31.7], [0.34, 3.49, 30.86], [0.53, 0.57, 30.73], [-2.74, 8.21, 30.84], [0.35, 9.3, 30.87], [0.06, 6.33, 30.81], [3.08, 7.98, 30.74], [2.29, 3.36, 30.01], [-1.96, 7.27, 29.89], [2.3, 8.81, 29.68], [3.94, 6.91, 30.04], [3.09, 5.05, 28.54], [-2.77, 5.21, 29.56], [-0.55, 10.28, 28.81], [-4.55, 6.35, 28.3], [-0.69, 4.58, 28.37], [1.02, 6.39, 28.73], [-3.86, 7.66, 26.76], [-1.43, 8.39, 27.86], [0.28, 5.56, 27.66], [2.16, 7.91, 27.39], [-0.47, 2.32, 28.31], [0.11, 11.05, 27.65], [1.31, 4.78, 26.82], [-0.58, 6.53, 26.81], [0.9, 10.09, 26.76], [4.95, 6.07, 26.88], [-1.62, 3.94, 26.36]], "largest_force_eV_per_A": 0.033}, "notes_on_the_results": {"warnings": ["Ag₃PO₄'s bare levels, and so the dipole, are those of its partly filled plane, and may be far from a real surface's. So may the line-up, where the crystals hardly bond.", "The joined cell has rearranged, moving an atom of Ag in Ag₃PO₄ by 1.9 Å, and another search could end elsewhere.", "The crystals have begun to react or mix, and the values include that. These atoms have lost at least half of their shortest bonds to their own crystal, and are bonded to the other: 1 Ag of Ag₃PO₄ (from O to O).", "In the joined cell, through much of the slab of Ag₃PO₄, some distances between neighbours have changed by about 0.3 Å beyond any strain, so it may no longer have the structure that is named.", "The film is thin, and has vacuum above it, so one under an electrode could keep more polarisation. Where the cell is wide enough, it may have lost its field by splitting into columns that are polarised in opposite directions, in a pattern that depends on the cell and can differ between the joined cell and the film alone. The comparison with measurements had nearly rigid films, and doesn't test a freed one.", "The pairs of endings were ranked with nearly rigid films, and another could come first if its film were freed too. The standard errors don't allow for that, or for a tie.", "The comparison with measurements had no search of the whole zone, and took every spin–orbit shift from r²SCAN, so it doesn't test how the edges of Pb₂ZrTiO₆ are found here."]}, "run_times": ["structure search with the learned potential PET-MAD and D3 (228 atoms): 1,127 s on 16 vCPUs (AMD EPYC).", "r²SCAN+rVV10 potentials and edges of a bulk crystal in our DFT code, 2 runs (10 to 16 atoms): 7 to 12 s each on 16 vCPUs (AMD EPYC, Intel Xeon).", "HSE06 band edges of a bulk crystal in our DFT code, 2 runs (10 to 16 atoms): 15 to 39 s each on 16 vCPUs (AMD EPYC, Intel Xeon).", "r²SCAN+rVV10 relaxation of a slab in our DFT code, 5 runs (100 to 228 atoms): 52 to 765 s each on 16 vCPUs (AMD EPYC).", "r²SCAN+rVV10 single point of a slab in our DFT code, 2 runs (228 atoms): 353 to 751 s each on 60 vCPUs (Intel Xeon).", "r²SCAN+rVV10 single point of a slab in our DFT code, 3 runs (100 to 128 atoms): 90 to 325 s each on 16 vCPUs (AMD EPYC, Intel Xeon).", "r²SCAN+rVV10 single point of a slab in our DFT code, 2 runs (228 atoms): 235 to 279 s each on 32 vCPUs (AMD EPYC).", "r²SCAN+rVV10 single point of a slab in our DFT code, 3 runs (100 to 128 atoms): 106 to 236 s each on 16 vCPUs (AMD EPYC, Intel Xeon).", "potentials and band edges of a bulk crystal in our DFT code, in r²SCAN+rVV10, 2 runs (10 to 16 atoms): 8 s each on 16 vCPUs (Intel Xeon).", "r²SCAN+rVV10 relaxation of a slab in our DFT code, by its own optimiser, 2 runs (128 to 228 atoms): 152 to 293 s each on 32 vCPUs (AMD EPYC).", "HSE06 band edges of Pb₂ZrTiO₆, at listed points and over the zone, in our DFT code (10 atoms): 21 s on 16 vCPUs (AMD EPYC).", "HSE06 band edges of Pb₂ZrTiO₆ over the zone, without and with spin–orbit coupling, each started from r²SCAN, in our DFT code (10 atoms): 351 s on 16 vCPUs (Intel Xeon).", "HSE06 band edges of Ag₃PO₄, at listed points and over the zone, in our DFT code (16 atoms): 20 s on 16 vCPUs (AMD EPYC)."]}